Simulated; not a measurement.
{"series": "The size of Fe on a site of Si in crystals with a gap, at the charge -2", "what_changes": "the host", "about": "These values are gathered from the members' own records, and the series may have further members that aren't given here. A pair of members is compared in the methods that have both. The methods disagree on it if two put it in opposite orders, each by more than any stated margin, and it's otherwise too close to tell if one is within that margin. Signs are counted likewise. A percentage is null where the mean size is within the margin. Agreement between methods doesn't show that they're right.", "quantities": [{"quantity": "the relaxation volume with the Fermi level tied to the valence band's edge, in Å³", "methods_and_checks": ["Plane-wave PAW DFT, from supercells' stresses, with each method on its own lattice. Against measurements, and as a share of their mean size, HSE06 missed the volumes of 12 dopants in Si, Ge, GaAs and diamond by 20% on average, the pressure shifts of 16 levels in Si, Ge, GaAs and InP by 19%, and the traceless dipoles of 6 defects in Si and diamond by 26%, with every clear sign right. Most of those levels' shifts are largely the band's own. No other host was checked, and so no oxide or nitride."], "members": [{"member": "SiGe ordered as zinc blende", "HSE06": 5.4, "DD-r²SCAN": 3.9, "r²SCAN": 2.7}, {"member": "orthorhombic Si2N2O", "HSE06": 15.4, "DD-r²SCAN": 15.6, "r²SCAN": 16.2}, {"member": "β-Si3N4", "HSE06": 10.5, "DD-r²SCAN": 10.6, "r²SCAN": 10.2}], "agreement": {"margin": 0.7, "all methods": {"on_each_member's_sign": {"agree": 3, "disagree": 0}, "on_each_pair's_order": {"agree": 3, "disagree": 0}}, "DD-r²SCAN against HSE06": {"on_each_member's_sign": {"agree": 3, "disagree": 0}, "on_each_pair's_order": {"agree": 3, "disagree": 0}, "mean_difference": -0.4, "mean_absolute_difference_as_percent_of_the_mean_size": 5.8, "mean_absolute_difference_in_changes_between_members_as_percent_of_their_mean_size": 17.0}, "r²SCAN against HSE06": {"on_each_member's_sign": {"agree": 3, "disagree": 0}, "on_each_pair's_order": {"agree": 3, "disagree": 0}, "mean_difference": -0.733, "mean_absolute_difference_as_percent_of_the_mean_size": 12.1, "mean_absolute_difference_in_changes_between_members_as_percent_of_their_mean_size": 35.0}}}]}